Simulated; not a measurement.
{"title": "Electromigration barriers: the Rh vacancy in RhAl", "crystal": {"formula": "RhAl", "structure": "CsCl type", "space group": "Pm-3m (221)", "r²SCAN conventional cell's edges in Å, and its angles": [2.978, 2.978, 2.978, 90.0, 90.0, 90.0]}, "method": "Plane-wave PAW DFT in our DFT code, in a periodic cell of 108 sites, at the perfect crystal's lattice at 0 K, with no spin–orbit coupling or zero-point energy. The learned potential PET-MAD proposed the starting structures, and gives none of the values. Structures and vibrations are r²SCAN's, without spin, with 0.25 eV of Gaussian smearing and k-points about 0.25 Å⁻¹ apart. Energies are single points on an interpolated mesh that is three times as fine, extrapolated from 0.15 eV of smearing to none, each with a search for lower electronic and magnetic states at 0.35 Å⁻¹. PBEsol and RPBE take those structures, scaled to their own volumes of the crystal. The smooth cutoff's middle is 450 eV in r²SCAN and 360 eV in the others. Each energy is corrected to zero pressure, by r²SCAN's stress and bulk modulus.", "lab_check": "This method missed its lab check. The main method differed from the measured values of 12 energies of vacancies' formation and migration by 12% on average; 5 elements' activation energies of self-diffusion by 3% on average; 5 elements' diffusion coefficients at high temperatures by a factor of 6.9 on average (all too low); 7 tracers' activation energies in compounds by 27% on average (5 too high); and 4 tracers' diffusion coefficients in compounds by a factor of 110 on average (all too low). Those are in Al, Co, Cu, Mo, MoSi2, Ni2Si, Ni3Al, NiAl, TiAl and W, and we found no firm value for Ru, Rh or Ir. Only the compounds' tracers were outside our limits. Compounds were taken as exactly stoichiometric, though a slight excess of one element can move their energies by more than these misses.", "our_tests": "In r²SCAN, in five or six crystals of high symmetry, cells of over twice the size moved 24 single defects' formation energies by 2% on average (0.13 eV at most), and 10 vacancies' barriers by 2% (0.08 eV). One of those cells' 9 searches for an interstitial missed its lowest form, by 0.2 eV. Denser k-points moved such energies by under 1% on average, and prefactors by up to threefold. A second search, on another potential, repeated 20 of 20 defects' barriers, and VASP's single points differed on 13 by under 1% on average (0.04 eV at most). A search can still miss a lower form or route. ", "about": "As this defect travels it carries 1 Rh atom the other way. A migration barrier is the highest saddle of the lowest route found on which the defect advances without end, over the lowest form that has the same atoms, which needn't lie on that route. How much it carries depends on its number too, so the activation energy adds its formation energy, with atoms taken from or given to the bulk. That is an effective energy at 300 °C, with the chemical potentials that the bulk's single defects set at the exact composition. Rates are from classical harmonic transition-state theory, with the forms in equilibrium with each other, and are poor for barriers under about 0.15 eV. All methods use r²SCAN's vibrations of all the free atoms, in which any mode under 1.0 THz counts as that, but for a saddle's unstable one. Diffusion is that of a walk on the listed hops. A hop with no prefactor of its own takes that of r²SCAN's limiting one, and a form with no vibrations of its own takes the entropy of r²SCAN's lowest. The walk's count of parallel paths can be threefold off. The temperatures stand for a working chip, an accelerated test and the hottest step in making its wiring, at zero pressure. The current's force isn't calculated here. Lengths are in Å, volumes in Å³, charges in e and moments in μB. Bader charges are rough, and are left out where the program found their basins unstable.", "search": {"about": "The potential tried hops of near atoms of either element into an empty site, and of two in a chain where one alone fell back. The defect had to stay within about 5 Å across, with at most three further misplaced atoms or empty sites. It sought no saddle over 7 eV. r²SCAN screened the likely hops by single points, and refined the lowest routes by climbing-image elastic bands.", "on the potential": {"forms": 4, "elastic bands": 7}, "in r²SCAN": {"single points": 2, "relaxations": 1, "elastic bands": 1}}, "effective formation energy of its lowest form, eV": {"r²SCAN": 0.84, "PBEsol": 0.93, "RPBE": 0.76, "spread": "0.17 eV, or 21% of their mean size"}, "supercell": [[8.9356, 8.9356, 0.0], [8.9356, 0.0, 8.9356], [8.9356, -8.9356, 0.0]], "perfect crystal, in r²SCAN": {"Al": {"mean Bader charge": 2.15, "mean Bader volume": 4.8}, "Rh": {"mean Bader charge": -2.15, "mean Bader volume": 21.7}}, "forms, with energies over each method's lowest": [{"form": 1, "energy, eV": {"r²SCAN": 0.0, "PBEsol": 0.0, "RPBE": 0.0}, "in r²SCAN": {"parts": [{"part": "Rh vacancy", "neighbours": {"Al": "8 at 2.47", "Rh": "6 at 3.01"}, "neighbours in the perfect cell": {"Al": "8 at 2.58", "Rh": "6 at 2.98"}, "neighbours' mean Bader charges": {"Al": 2.06, "Rh": -2.61}}], "structure": {"elements, in order": "Al54Rh53", "positions": [[10.3644, -7.507, 1.4287], [4.4644, -1.4876, 1.4875], [4.4644, 1.4875, 1.4875], [13.4035, -7.4496, 4.4678], [13.4035, -4.4678, 1.486], [7.4482, -4.4714, 1.4875], [7.4486, -1.4871, 1.4871], [7.4481, -1.4876, 4.4713], [7.4486, 1.4871, 1.4871], [7.4481, 1.4876, 4.4713], [16.4425, -7.5069, 7.5069], [7.4482, 4.4713, 1.4875], [16.3852, -4.4678, 4.4678], [16.4426, -1.4286, 1.4287], [10.4232, -4.4714, 1.4875], [10.4217, -4.4678, 4.4678], [10.4228, -1.4871, 1.4871], [10.4232, -1.4875, 4.4713], [10.3643, -1.4286, 7.5069], [10.4228, 1.4871, 1.4871], [10.4232, 1.4875, 4.4713], [10.3644, 1.4286, 7.5069], [10.4232, 4.4714, 1.4875], [10.4217, 4.4678, 4.4678], [19.3589, -4.4714, 7.4481], [10.3644, 7.507, 1.4287], [19.3588, -1.4876, 4.4643], [13.4035, -4.4678, 4.4678], [13.4034, -4.4678, 7.4496], [13.407, -1.4875, 1.4875], [13.4035, -1.4861, 4.4678], [13.4, -1.4875, 7.4481], [13.407, 1.4875, 1.4875], [13.4035, 1.4861, 4.4678], [13.4, 1.4875, 7.4481], [13.4035, 4.4678, 1.486], [13.4035, 4.4678, 4.4678], [13.4035, 4.4678, 7.4496], [13.4035, 7.4495, 4.4678], [22.3426, -1.4876, 7.4481], [16.3838, -4.4714, 7.4481], [16.3837, -1.4876, 4.4643], [16.3842, -1.4871, 7.4485], [16.4427, 1.4286, 1.4287], [16.3838, 1.4875, 4.4643], [16.3842, 1.4871, 7.4485], [16.3853, 4.4678, 4.4678], [16.3838, 4.4714, 7.4481], [16.4425, 7.507, 7.5069], [19.3584, -1.4871, 7.4485], [19.3588, 1.4875, 4.4643], [19.3584, 1.4871, 7.4485], [19.3588, 4.4714, 7.4481], [22.3426, 1.4875, 7.4481], [2.9708, -2.9708, 0.0], [3.0135, 0.0, 0.0], [2.9709, 0.0, 2.9709], [2.9709, 2.9708, 0.0], [5.9648, -5.9648, 0.0], [5.9553, -2.9805, 0.0], [5.9579, -2.9778, 2.9777], [5.978, 0.0, 0.0], [5.9553, 0.0, 2.9804], [5.9648, 0.0, 5.9648], [5.9553, 2.9804, 0.0], [5.9579, 2.9777, 2.9777], [5.9648, 5.9648, 0.0], [8.9357, -5.9224, 0.0], [8.9357, -5.9648, 2.9708], [8.9357, -2.9577, 0.0], [8.9357, -2.9805, 2.9804], [8.9356, -2.9708, 5.9648], [8.9357, 0.0, 0.0], [8.9357, 0.0, 2.9576], [8.9356, 0.0, 5.9222], [8.9357, 2.9577, 0.0], [8.9357, 2.9804, 2.9804], [8.9357, 2.9708, 5.9648], [8.9357, 5.9224, 0.0], [8.9356, 5.9648, 2.9709], [11.9094, -5.9619, 2.9737], [11.9134, -5.9579, 5.9579], [11.9161, -2.9805, 0.0], [11.9134, -2.9778, 2.9777], [11.9094, -2.9737, 5.9619], [11.8933, 0.0, 0.0], [11.9161, 0.0, 2.9804], [11.9065, 0.0, 5.9648], [11.9161, 2.9805, 0.0], [11.9134, 2.9777, 2.9777], [11.9094, 2.9737, 5.9619], [11.9094, 5.9619, 2.9737], [11.9134, 5.9579, 5.9579], [14.8976, -5.9619, 5.9619], [14.8976, -2.9737, 2.9737], [14.8936, -2.9778, 5.9579], [14.8579, 0.0, 0.0], [14.9005, 0.0, 2.9708], [14.8909, 0.0, 5.9552], [14.8976, 2.9737, 2.9737], [14.8936, 2.9777, 5.9579], [14.8976, 5.9619, 5.9619], [17.8713, -2.9805, 5.9552], [17.8713, 0.0, 3.0135], [17.8713, 0.0, 5.978], [17.8713, 2.9804, 5.9552], [20.8517, 0.0, 5.9552]]}}}], "hops, with energies likewise": [{"hop": 1, "from form": 1, "to form": 1, "moves": ["Rh goes 3.05 Å along about ⟨100⟩, from Rh's site to Rh's site"], "saddle, eV": {"r²SCAN": 3.57, "PBEsol": 3.52, "RPBE": 3.16}, "r²SCAN Vineyard prefactor from form 1, THz": 45.0}], "directions": {"in any direction": {"the hops in one period of r²SCAN's route, each in some orientation and sense": [1], "limiting hop": {"r²SCAN": 1, "PBEsol": 1, "RPBE": 1}, "migration barrier, eV": {"r²SCAN": 3.57, "PBEsol": 3.52, "RPBE": 3.16, "spread": "0.42 eV, or 12% of their mean size"}, "activation energy, with its formation, eV": {"r²SCAN": 4.42, "PBEsol": 4.45, "RPBE": 3.92, "spread": "0.53 eV, or 13% of their mean size"}, "r²SCAN migration volume": 6.4, "rates": {"r²SCAN unstable mode, i THz": 4.0, "r²SCAN Vineyard prefactor from form 1, in the fixed cell, THz": 45.0, "prefactor with thermal expansion, as used, THz": 760.0, "log10 of the passages over one such saddle each way, per second, over the number of defects in the lowest form": {"100 °C": {"r²SCAN": -33.4, "PBEsol": -32.6, "RPBE": -27.8, "spread": 5.6}, "300 °C": {"r²SCAN": -16.6, "PBEsol": -16.1, "RPBE": -12.9, "spread": 3.7}, "400 °C": {"r²SCAN": -11.9, "PBEsol": -11.5, "RPBE": -8.8, "spread": 3.1}}}, "log10 of the defect's own diffusion coefficient at 300 °C, in cm²/s": {"r²SCAN": -31.6, "PBEsol": -31.1, "RPBE": -27.9}, "limiting saddle, in r²SCAN": {"moving atoms": [{"element": "Rh", "off the straight line": 0.0, "neighbours": {"Al": "4 at 2.32"}, "Bader charge": -1.72, "Bader volume": 23.4}], "structure": {"elements, in order": "Al54Rh53", "positions": [[10.4249, -7.2948, 1.6408], [4.4085, -1.4286, 1.4286], [4.4084, 1.4286, 1.4286], [13.409, -7.4606, 4.4695], [13.409, -4.4661, 1.4751], [7.4409, -4.4662, 1.4751], [7.4477, -1.4838, 1.4838], [7.4408, -1.4751, 4.4662], [7.4477, 1.4837, 1.4837], [7.4409, 1.4751, 4.4661], [16.4414, -7.507, 7.5071], [7.4409, 4.4661, 1.4751], [16.35, -4.4678, 4.4678], [16.4414, -1.4286, 1.4286], [10.4249, -4.4467, 1.489], [10.4249, -4.4678, 4.4678], [10.4249, -1.4842, 1.4842], [10.4249, -1.489, 4.4467], [10.4249, -1.641, 7.2946], [10.4249, 1.4842, 1.4842], [10.4249, 1.489, 4.4466], [10.4249, 1.6409, 7.2947], [10.4249, 4.4466, 1.489], [10.4249, 4.4678, 4.4678], [19.3606, -4.4467, 7.4467], [10.4249, 7.2947, 1.6409], [19.3606, -1.489, 4.489], [13.4355, -4.4678, 4.4678], [13.409, -4.4695, 7.4605], [13.4021, -1.4837, 1.4837], [13.409, -1.4751, 4.4662], [13.3441, -1.4286, 7.507], [13.4021, 1.4837, 1.4837], [13.409, 1.4751, 4.4661], [13.3441, 1.4286, 7.507], [13.409, 4.4661, 1.4751], [13.4355, 4.4678, 4.4678], [13.409, 4.4695, 7.4605], [13.409, 7.4605, 4.4695], [22.3377, -1.4837, 7.4519], [16.3765, -4.4662, 7.4605], [16.3765, -1.4751, 4.4695], [16.3834, -1.4838, 7.4519], [16.4415, 1.4285, 1.4286], [16.3765, 1.4751, 4.4695], [16.3834, 1.4837, 7.4519], [16.35, 4.4678, 4.4678], [16.3765, 4.4662, 7.4605], [16.4414, 7.507, 7.507], [19.3605, -1.4842, 7.4514], [19.3606, 1.489, 4.489], [19.3605, 1.4842, 7.4514], [19.3606, 4.4467, 7.4466], [22.3377, 1.4837, 7.4519], [2.9768, -2.9825, 0.0], [1.4893, -0.0002, -0.0001], [2.9769, 0.0, 2.9825], [2.9769, 2.9825, 0.0], [5.9685, -5.9716, 0.0], [5.9458, -2.964, 0.0], [5.9546, -2.97, 2.97], [5.9928, 0.0, 0.0], [5.9458, 0.0, 2.964], [5.9685, 0.0, 5.9716], [5.9458, 2.964, 0.0], [5.9546, 2.97, 2.97], [5.9685, 5.9716, 0.0], [8.9373, -5.9532, 0.0], [8.9085, -5.9351, 3.0005], [8.9357, -2.963, 0.0], [8.9291, -2.9768, 2.9768], [8.9084, -3.0005, 5.9351], [8.9516, 0.0, 0.0], [8.9358, 0.0, 2.963], [8.9374, 0.0, 5.9531], [8.9358, 2.963, 0.0], [8.9291, 2.9768, 2.9768], [8.9085, 3.0005, 5.9351], [8.9374, 5.9531, 0.0], [8.9085, 5.9351, 3.0005], [11.9414, -5.9351, 3.0005], [11.9207, -5.9588, 5.9588], [11.9141, -2.963, 0.0], [11.9207, -2.9768, 2.9768], [11.9414, -3.0005, 5.9351], [11.8982, 0.0, 0.0], [11.9141, 0.0, 2.963], [11.9125, 0.0, 5.9531], [11.9141, 2.963, 0.0], [11.9207, 2.9768, 2.9768], [11.9414, 3.0005, 5.9351], [11.9414, 5.9351, 3.0005], [11.9207, 5.9588, 5.9588], [14.8952, -5.9657, 5.9656], [14.8952, -2.97, 2.97], [14.8903, -2.97, 5.9656], [14.857, 0.0, 0.0], [14.9041, 0.0, 2.964], [14.8814, 0.0, 5.9716], [14.8952, 2.97, 2.97], [14.8903, 2.97, 5.9656], [14.8952, 5.9656, 5.9656], [17.8648, -2.9768, 5.9588], [17.873, 0.0, 2.9825], [17.8714, 0.0, 5.9726], [17.8648, 2.9768, 5.9588], [20.8497, 0.0, 5.9726]]}}}}, "for reference, copper's vacancy, calculated alike": {"migration barrier, eV": {"r²SCAN": 0.81, "PBEsol": 0.82, "RPBE": 0.69}, "activation energy, with its formation, eV": {"r²SCAN": 1.96, "PBEsol": 2.07, "RPBE": 1.68}}, "run_times": ["r²SCAN relaxation of the crystal, and its stresses in each functional, in our DFT code (2 atoms): 15 s on 16 vCPUs (AMD EPYC).", "r²SCAN relaxation in our DFT code (108 atoms): 12 s on 16 vCPUs (AMD EPYC).", "r²SCAN single point, with a search for lower electronic states, in our DFT code, 3 runs (107 to 108 atoms): 17 to 23 s each on one H200.", "PBEsol single point, with a search for lower electronic states, in our DFT code, 3 runs (107 to 108 atoms): 12 to 17 s each on one H200.", "RPBE single point, with a search for lower electronic states, in our DFT code, 3 runs (107 to 108 atoms): 12 to 19 s each on one H200.", "r²SCAN vibrations in our DFT code, 4 runs (107 to 108 atoms): 10 to 56 s each on one H200.", "search for forms and paths on a learned potential (107 atoms): 165 s on 16 vCPUs (AMD EPYC).", "r²SCAN single points on proposed structures in our DFT code (107 atoms): 54 s on 16 vCPUs (AMD EPYC).", "r²SCAN relaxation in our DFT code (107 atoms): 8 s on one H200.", "r²SCAN climbing-image elastic band in our DFT code (107 atoms): 256 s on 16 vCPUs (AMD EPYC)."]}